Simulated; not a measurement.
{"series": "Thermal ALD on Ir(111) with (CH3)2NNH2", "what_changes": "the metal's precursor", "about": "These values are gathered from the members' own records, and the series may have further members that aren't given here. A pair of members is compared in the methods that have both. The methods disagree on it if two put it in opposite orders, each by more than any stated margin, and it's otherwise too close to tell if one is within that margin. Signs are counted likewise. A percentage is null where the mean size is within the margin. Agreement between methods doesn't show that they're right.", "quantities": [{"quantity": "the lowest temperature at which the film grows, limited or not, in K", "methods_and_checks": ["Our own mean-field simulations of thermal ALD on one face of the film, every 25 °C from 50 to 650 °C, with rate constants from plane-wave DFT: rev-vdW-DF2's structures and vibrations, and each functional's single points. Doses are 10 Pa of the precursor for 2 s and 100 Pa of each co-reactant for 10 s. optB88-vdW is close kin to rev-vdW-DF2, and RPBE has no dispersion, which can give a molecule a false barrier to landing. The model has only the film's own surface and buries free carbon only where a quantity says so, so it can miss the decomposition that ends a real window. It assumes that by-products never return, so that an uphill cycle can run, that a dose of Si or B limits itself, and that just one layer of a compound film can react in a cycle, and mixes freely. It also assumes that H and a co-reactant's own species don't crowd the precursor's, though in DFT's layers they do. Many windows rest on that, so a note gives rev-vdW-DF2's value with shared crowding where it differs. Each cycle has its own list of steps, whose choice can change a carbon-bearing precursor's growth hundreds of times, and decide whether there is any. A full layer can jam, since a step's products need their whole size in it, which can give a false lack of growth. Growth can be very sensitive to those sizes: making one residue 7% smaller cut one cycle's a hundredfold, and giving fragments that differ only in H their own sizes, in place of one, moved some onsets by over 200 K, in several functionals alike. Growth counts as the film's where it's near its composition, the precursor doesn't go on depositing with its residues, and no one foreign solid stays favoured, with over one atom a nm² of its foreign elements on the face, through all the doses (in unlimited growth, the precursor's) of the last cycle, or of most of the last ones where they swing. One usually is after some dose, so a real film may be impure. Growth doesn't count as self-limited where a longer dose of the precursor, or of a co-reactant with Al or Zn, was found to raise the deposit steeply, to several layers. All four functionals put every checked deposition from a halide, a carbonyl or RuO4 too far uphill, by about half of its enthalpy's mean size, so a lack of growth, or etching, may be false even where they agree. This model missed our pass mark against published processes (70% of each outcome right, and temperatures within 50 K, better than guessing their median and 75% in order). So did an earlier version, whose cases guided its changes. It ran at its own doses, on flat faces, and is fitted to no case, but wasn't built blind to any. Growth counted, self-limited or not, at any temperature that the paper tried, unless one foreign solid stayed favoured. The figures are rev-vdW-DF2's. Its new cases are too few for a pass. Of 6 processes that grew the metal, it grew it in 3, but all of those are just old cases with one more dose. In 6 that grew an oxide or a nitride, it grew no metal, but nothing else either. For 7 precursors, its temperatures of decomposition were a mean 219 K from the published ones (42% of the absolute temperature; +162 K with its sign), or 120 K (23%; +40 K) if their carbon can become graphite, against 85 K for guessing their median. Many of the published ones are only upper bounds, and one is disputed. On the old cases, which are no test of the changes, it grew the metal in 19 of the 24 that did (RPBE in 4, and rev-vdW-DF2 in 2 if every adsorbate crowds every other), and wrongly in 3 of the 11 that didn't. It was off by 78 K (16%; +58 K) in 18 lowest reported temperatures of growth, against 47 K for guessing, and by 267 K (50%; +255 K) in 8 of decomposition, or 126 K (24%; +37 K) with graphite, against 86 K. Temperatures outside 50 to 650 °C count as those ends, and without graphite 9 of the 15 precursors didn't decompose below 650 °C. Most of the processes that grew the metal burn the ligands of Ru, Rh or Ir, and none confirms the model's growth from a chloride, or of a silicide or an aluminide. The model also missed our pass mark on published processes for Co, Cu, Ni, Pt, W and four nitrides, with no silicide or aluminide among them. They were listed beforehand, but the model was then changed after runs on closely related cycles, and a few weren't calculated. In rev-vdW-DF2 it grew the metal in 13 of 15 that did (7 if every adsorbate crowds every other, and 4 in RPBE), though two of those were only a Cu precursor's own decomposition. The count stayed at 13 until more of nitrogen's steps were added, which made it 14, but that came after these results had been seen, so the gain is no test. It grew the metal in just 2 of 12 more that had been set aside as poorer tests. It grew a conducting nitride in 2 of 10 that did, and only from 450 °C. Of 28 that gave an oxide, another nitride or nothing, it wrongly grew the conductor in 11 (4 with that crowding), and nothing in 14. With O₂ or O₃ as the only co-reactant, all 12 processes of Co, Cu, Ni and W really gave oxides, but it gave the metal in 7. It was off by a mean 122 K (23% of the absolute temperature; +89 K with its sign) in 11 lowest reported temperatures of growth, most of all on the nitrides, against 79 K for guessing their median. In 11 temperatures of decomposition, many only bounds and none on Cu or Ni, it was off by 264 K (51%; +264 K), or 135 K (26%; +84 K) with graphite, against 66 K. Those figures count as 650 °C the 2 that didn't grow below that, and the 7 that didn't decompose (1 with graphite)."], "members": [{"member": "Ir(C2H4)2(acac)", "note": "None up to 923 K in rev-vdW-DF2, r²SCAN+rVV10, optB88-vdW and RPBE. With shared crowding, 623 K. How much of it would form wasn't calculated. The precursor's carbon has no sink in the model's main runs, so any that stays shuts the face, and limits the growth by assumption. A lack of deposition by the precursor alone, or a window's upper end, is therefore no sign that it's stable. In the other limit, if its carbon can also become graphite with no barrier, which may be too easy, the precursor alone first goes on depositing at 150 °C in rev-vdW-DF2. Only bare C atoms and chains become graphite, so any other fragments can jam the face, and delay that by over 100 K."}, {"member": "Ir(C2H4)2Cp", "note": "None up to 923 K in rev-vdW-DF2, r²SCAN+rVV10, optB88-vdW and RPBE. With shared crowding, 748 K. The cycles already deposit from 723 K in rev-vdW-DF2 (solid C), 773 K in r²SCAN+rVV10 (solid C) and 723 K in optB88-vdW (solid C), and only the favouring of that solid keeps this from counting. How much of it would form wasn't calculated. The precursor's carbon has no sink in the model's main runs, so any that stays shuts the face, and limits the growth by assumption. A lack of deposition by the precursor alone, or a window's upper end, is therefore no sign that it's stable. In the other limit, if its carbon can also become graphite with no barrier, which may be too easy, the precursor alone first goes on depositing at 400 °C in rev-vdW-DF2. Only bare C atoms and chains become graphite, so any other fragments can jam the face, and delay that by over 100 K."}, {"member": "Ir(CH2CHCH2)(CO)3", "note": "None up to 923 K in rev-vdW-DF2, r²SCAN+rVV10, optB88-vdW and RPBE. How much of it would form wasn't calculated. The precursor's carbon has no sink in the model's main runs, so any that stays shuts the face, and limits the growth by assumption. A lack of deposition by the precursor alone, or a window's upper end, is therefore no sign that it's stable. In the other limit, if its carbon can also become graphite with no barrier, which may be too easy, the precursor alone first goes on depositing at 75 °C in rev-vdW-DF2. Only bare C atoms and chains become graphite, so any other fragments can jam the face, and delay that by over 100 K. Growth counts as self-limited at 250 °C in rev-vdW-DF2; 275 °C in r²SCAN+rVV10; 225 °C in optB88-vdW, though it's unlimited at a lower temperature. Only thresholds tell the two apart, so it may still rise in step with the dose. "}, {"member": "Ir(CH2CHCH2)3", "note": "None up to 923 K in rev-vdW-DF2, r²SCAN+rVV10, optB88-vdW and RPBE. With shared crowding, 623 K. How much of it would form wasn't calculated. As the precursor lands, a ligand already lets go of much of its hold on the metal, so its binding includes that, and its first barriers aren't those of the whole molecule. Whether a search finds such a form is partly chance, and can make similar precursors' binding differ by over 2 eV. The precursor's carbon has no sink in the model's main runs, so any that stays shuts the face, and limits the growth by assumption. A lack of deposition by the precursor alone, or a window's upper end, is therefore no sign that it's stable. In the other limit, if its carbon can also become graphite with no barrier, which may be too easy, the precursor alone first goes on depositing at 200 °C in rev-vdW-DF2. Only bare C atoms and chains become graphite, so any other fragments can jam the face, and delay that by over 100 K."}, {"member": "Ir(CH2CHCHCH2)Cp", "note": "None up to 923 K in rev-vdW-DF2, r²SCAN+rVV10, optB88-vdW and RPBE. With shared crowding, 748 K. The cycles already deposit from 698 K in rev-vdW-DF2 (solid C), 698 K in r²SCAN+rVV10 (solid C) and 698 K in optB88-vdW (solid C), and only the favouring of that solid keeps this from counting. How much of it would form wasn't calculated. The precursor's carbon has no sink in the model's main runs, so any that stays shuts the face, and limits the growth by assumption. A lack of deposition by the precursor alone, or a window's upper end, is therefore no sign that it's stable. In the other limit, if its carbon can also become graphite with no barrier, which may be too easy, the precursor alone first goes on depositing at 475 °C in rev-vdW-DF2. Only bare C atoms and chains become graphite, so any other fragments can jam the face, and delay that by over 100 K."}, {"member": "Ir(EtCp)(CO)2", "note": "None up to 923 K in rev-vdW-DF2, r²SCAN+rVV10, optB88-vdW and RPBE. With shared crowding, 423 K. The cycles already deposit from 498 K in rev-vdW-DF2 (solid C), 623 K in r²SCAN+rVV10 (solid C), 473 K in optB88-vdW (solid C) and 598 K in RPBE (solid C), and only the favouring of that solid keeps this from counting. How much of it would form wasn't calculated. At 475 °C in rev-vdW-DF2; 500 °C in r²SCAN+rVV10; 375 °C in optB88-vdW the deposit rises in step with the precursor's dose, though the precursor alone deposits almost nothing. That run has only the shared steps, and may crowd the precursor's own O, N or Si differently, so either result may be false. As the precursor lands, a ligand already lets go of much of its hold on the metal, so its binding includes that, and its first barriers aren't those of the whole molecule. Whether a search finds such a form is partly chance, and can make similar precursors' binding differ by over 2 eV. The precursor's carbon has no sink in the model's main runs, so any that stays shuts the face, and limits the growth by assumption. A lack of deposition by the precursor alone, or a window's upper end, is therefore no sign that it's stable. In the other limit, if its carbon can also become graphite with no barrier, which may be too easy, the precursor alone first goes on depositing at 225 °C in rev-vdW-DF2. Only bare C atoms and chains become graphite, so any other fragments can jam the face, and delay that by over 100 K. Growth counts as self-limited at 250 to 375 and 425 to 450 °C in rev-vdW-DF2, though it's unlimited at a lower temperature. Only thresholds tell the two apart, so it may still rise in step with the dose."}, {"member": "Ir(EtCp)(chd)", "note": "None up to 923 K in rev-vdW-DF2, r²SCAN+rVV10, optB88-vdW and RPBE. With shared crowding, 773 K. The cycles already deposit from 773 K in rev-vdW-DF2 (solid C), 773 K in r²SCAN+rVV10 (solid C) and 748 K in optB88-vdW (solid C), and only the favouring of that solid keeps this from counting. How much of it would form wasn't calculated. The precursor's carbon has no sink in the model's main runs, so any that stays shuts the face, and limits the growth by assumption. A lack of deposition by the precursor alone, or a window's upper end, is therefore no sign that it's stable. In the other limit, if its carbon can also become graphite with no barrier, which may be too easy, the precursor alone first goes on depositing at 350 °C in rev-vdW-DF2. Only bare C atoms and chains become graphite, so any other fragments can jam the face, and delay that by over 100 K."}, {"member": "Ir(EtCp)(cod)", "note": "None up to 923 K in rev-vdW-DF2, r²SCAN+rVV10, optB88-vdW and RPBE. With shared crowding, 773 K. The cycles already deposit from 823 K in r²SCAN+rVV10 (solid C) and 848 K in optB88-vdW (solid C), and only the favouring of that solid keeps this from counting. How much of it would form wasn't calculated. The precursor's carbon has no sink in the model's main runs, so any that stays shuts the face, and limits the growth by assumption. A lack of deposition by the precursor alone, or a window's upper end, is therefore no sign that it's stable. In the other limit, if its carbon can also become graphite with no barrier, which may be too easy, the precursor alone first goes on depositing at 350 °C in rev-vdW-DF2. Only bare C atoms and chains become graphite, so any other fragments can jam the face, and delay that by over 100 K."}, {"member": "Ir(Me-amd)(CO)2", "note": "None up to 923 K in rev-vdW-DF2, r²SCAN+rVV10 and optB88-vdW. The cycles already deposit from 448 K in rev-vdW-DF2 (solid C), 473 K in r²SCAN+rVV10 (solid C), 448 K in optB88-vdW (solid C) and 548 K in RPBE (solid C), and only the favouring of that solid keeps this from counting. How much of it would form wasn't calculated. The precursor's carbon has no sink in the model's main runs, so any that stays shuts the face, and limits the growth by assumption. A lack of deposition by the precursor alone, or a window's upper end, is therefore no sign that it's stable. In the other limit, if its carbon can also become graphite with no barrier, which may be too easy, the precursor alone first goes on depositing at 175 °C in rev-vdW-DF2. Only bare C atoms and chains become graphite, so any other fragments can jam the face, and delay that by over 100 K. Growth counts as self-limited at 200 to 225 and 300 °C in rev-vdW-DF2; 225 to 325 °C in r²SCAN+rVV10, though it's unlimited at a lower temperature. Only thresholds tell the two apart, so it may still rise in step with the dose.", "RPBE": 648.0}, {"member": "Ir(MeCp)(chd)", "note": "None up to 923 K in rev-vdW-DF2, r²SCAN+rVV10, optB88-vdW and RPBE. With shared crowding, 798 K. The cycles already deposit from 773 K in r²SCAN+rVV10 (solid C) and 723 K in optB88-vdW (solid C), and only the favouring of that solid keeps this from counting. How much of it would form wasn't calculated. The precursor's carbon has no sink in the model's main runs, so any that stays shuts the face, and limits the growth by assumption. A lack of deposition by the precursor alone, or a window's upper end, is therefore no sign that it's stable. In the other limit, if its carbon can also become graphite with no barrier, which may be too easy, the precursor alone first goes on depositing at 425 °C in rev-vdW-DF2. Only bare C atoms and chains become graphite, so any other fragments can jam the face, and delay that by over 100 K."}, {"member": "Ir(MeCp)(cod)", "note": "None up to 923 K in rev-vdW-DF2, r²SCAN+rVV10, optB88-vdW and RPBE. With shared crowding, 798 K. The cycles already deposit from 773 K in rev-vdW-DF2 (solid C) and 798 K in r²SCAN+rVV10 (solid C), and only the favouring of that solid keeps this from counting. How much of it would form wasn't calculated. The precursor's carbon has no sink in the model's main runs, so any that stays shuts the face, and limits the growth by assumption. A lack of deposition by the precursor alone, or a window's upper end, is therefore no sign that it's stable. In the other limit, if its carbon can also become graphite with no barrier, which may be too easy, the precursor alone first goes on depositing at 400 °C in rev-vdW-DF2. Only bare C atoms and chains become graphite, so any other fragments can jam the face, and delay that by over 100 K. "}, {"member": "Ir(acac)(CO)2", "note": "None up to 923 K in rev-vdW-DF2, r²SCAN+rVV10 and optB88-vdW. How much of it would form wasn't calculated. The precursor's carbon has no sink in the model's main runs, so any that stays shuts the face, and limits the growth by assumption. A lack of deposition by the precursor alone, or a window's upper end, is therefore no sign that it's stable. In the other limit, if its carbon can also become graphite with no barrier, which may be too easy, the precursor alone first goes on depositing at 175 °C in rev-vdW-DF2. Only bare C atoms and chains become graphite, so any other fragments can jam the face, and delay that by over 100 K.", "RPBE": 623.0}, {"member": "Ir(acac)3", "note": "None up to 923 K in rev-vdW-DF2, r²SCAN+rVV10, optB88-vdW and RPBE. With shared crowding, 698 K. The cycles already deposit from 498 K in rev-vdW-DF2 (solid C), 498 K in r²SCAN+rVV10 (solid C) and 548 K in optB88-vdW (solid C), and only the favouring of that solid keeps this from counting. How much of it would form wasn't calculated. The precursor's carbon has no sink in the model's main runs, so any that stays shuts the face, and limits the growth by assumption. A lack of deposition by the precursor alone, or a window's upper end, is therefore no sign that it's stable. In the other limit, if its carbon can also become graphite with no barrier, which may be too easy, the precursor alone first goes on depositing at 225 °C in rev-vdW-DF2. Only bare C atoms and chains become graphite, so any other fragments can jam the face, and delay that by over 100 K."}, {"member": "Ir(cod)Cp", "note": "None up to 923 K in rev-vdW-DF2, r²SCAN+rVV10, optB88-vdW and RPBE. With shared crowding, 748 K. The cycles already deposit from 748 K in rev-vdW-DF2 (solid C), 798 K in r²SCAN+rVV10 (solid C) and 748 K in optB88-vdW (solid C), and only the favouring of that solid keeps this from counting. How much of it would form wasn't calculated. The precursor's carbon has no sink in the model's main runs, so any that stays shuts the face, and limits the growth by assumption. A lack of deposition by the precursor alone, or a window's upper end, is therefore no sign that it's stable. In the other limit, if its carbon can also become graphite with no barrier, which may be too easy, the precursor alone first goes on depositing at 450 °C in rev-vdW-DF2. Only bare C atoms and chains become graphite, so any other fragments can jam the face, and delay that by over 100 K."}, {"member": "Ir(hfac)(CO)2", "note": "None up to 923 K in rev-vdW-DF2, r²SCAN+rVV10, optB88-vdW and RPBE. With shared crowding, 873 K. How much of it would form wasn't calculated. The precursor's carbon has no sink in the model's main runs, so any that stays shuts the face, and limits the growth by assumption. A lack of deposition by the precursor alone, or a window's upper end, is therefore no sign that it's stable. In the other limit, if its carbon can also become graphite with no barrier, which may be too easy, the precursor alone still stops up to 650 °C in rev-vdW-DF2. Other residues, or fragments that don't reach bare C, can still shut the face, so that is no sign of stability either. "}, {"member": "IrCl(CO)3", "note": "None up to 923 K in rev-vdW-DF2 and optB88-vdW. With shared crowding, 448 K. The cycles already deposit from 448 K in rev-vdW-DF2 (solid C), 448 K in r²SCAN+rVV10 (solid C) and 473 K in optB88-vdW (solid C), and only the favouring of that solid keeps this from counting. How much of it would form wasn't calculated. The precursor's carbon has no sink in the model's main runs, so any that stays shuts the face, and limits the growth by assumption. A lack of deposition by the precursor alone, or a window's upper end, is therefore no sign that it's stable. In the other limit, if its carbon can also become graphite with no barrier, which may be too easy, the precursor alone first goes on depositing at 200 °C in rev-vdW-DF2. Only bare C atoms and chains become graphite, so any other fragments can jam the face, and delay that by over 100 K. IrCl3 (which is assumed to be as volatile as IrI3) leaves as fast as its vapour pressure in the model allows at 525 to 625 °C in rev-vdW-DF2; 575 to 650 °C in r²SCAN+rVV10; 550 to 650 °C in optB88-vdW. That rate is an upper bound, and the pressure can be several powers of ten off, so any etching, onset or end of growth there is unsure. Growth counts as self-limited at 275 °C in r²SCAN+rVV10, though it's unlimited at a lower temperature. Only thresholds tell the two apart, so it may still rise in step with the dose. At 250 °C in r²SCAN+rVV10 the face grows under a layer of IrCl3*, whose volatility is assumed and whose size is rough, so that growth may be false.", "RPBE": 473.0}, {"member": "IrCl3", "note": "None up to 923 K in rev-vdW-DF2 and optB88-vdW. With shared crowding, 473 K. The cycles already deposit from 448 K in rev-vdW-DF2 (solid C), 448 K in r²SCAN+rVV10 (solid C) and 473 K in optB88-vdW (solid C), and only the favouring of that solid keeps this from counting. How much of it would form wasn't calculated. In rev-vdW-DF2, if it is as volatile as IrI3, IrCl3's dose is over 10,000 times its vapour pressure at 50 to 600 °C, so it would probably just condense there. The model doesn't let it, so any growth there may be false. Whether the film grows up to 400 °C in rev-vdW-DF2 is reversed if a metal atom can join or leave the film with one halogen, as at a kink.", "r²SCAN+rVV10": 548.0, "RPBE": 473.0}, {"member": "IrCp(CO)2", "note": "None up to 923 K in rev-vdW-DF2, r²SCAN+rVV10 and optB88-vdW. With shared crowding, 748 K. The cycles already deposit from 773 K in rev-vdW-DF2 (solid C), 798 K in r²SCAN+rVV10 (solid C), 748 K in optB88-vdW (solid C) and 648 K in RPBE (solid C), and only the favouring of that solid keeps this from counting. How much of it would form wasn't calculated. As the precursor lands, a ligand already lets go of much of its hold on the metal, so its binding includes that, and its first barriers aren't those of the whole molecule. Whether a search finds such a form is partly chance, and can make similar precursors' binding differ by over 2 eV. The precursor's carbon has no sink in the model's main runs, so any that stays shuts the face, and limits the growth by assumption. A lack of deposition by the precursor alone, or a window's upper end, is therefore no sign that it's stable. In the other limit, if its carbon can also become graphite with no barrier, which may be too easy, the precursor alone first goes on depositing at 450 °C in rev-vdW-DF2. Only bare C atoms and chains become graphite, so any other fragments can jam the face, and delay that by over 100 K. ", "RPBE": 673.0}, {"member": "IrF6", "note": "None up to 923 K in rev-vdW-DF2, r²SCAN+rVV10, optB88-vdW and RPBE. With shared crowding, 823 K. The cycles already deposit from 798 K in rev-vdW-DF2 (solid C), 873 K in r²SCAN+rVV10 (solid C) and 798 K in optB88-vdW (solid C), and only the favouring of that solid keeps this from counting. How much of it would form wasn't calculated. Up to 400 °C the film is etched as IrF4 in only some functionals (325 to 400 °C in RPBE), so that may be their error."}, {"member": "IrH(CO)4", "note": "With shared crowding, 348 K. The cycles already deposit from 348 K in rev-vdW-DF2 (solid C), 373 K in r²SCAN+rVV10 (solid C), 348 K in optB88-vdW (solid C) and 348 K in RPBE (solid C), and only the favouring of that solid keeps this from counting. How much of it would form wasn't calculated. The precursor's carbon has no sink in the model's main runs, so any that stays shuts the face, and limits the growth by assumption. A lack of deposition by the precursor alone, or a window's upper end, is therefore no sign that it's stable. In the other limit, if its carbon can also become graphite with no barrier, which may be too easy, the precursor alone first goes on depositing at 75 °C in rev-vdW-DF2. Only bare C atoms and chains become graphite, so any other fragments can jam the face, and delay that by over 100 K.", "rev-vdW-DF2": 673.0, "r²SCAN+rVV10": 748.0, "optB88-vdW": 673.0, "RPBE": 623.0}, {"member": "IrH(PF3)4", "note": "None up to 923 K in rev-vdW-DF2, optB88-vdW and RPBE. The cycles already deposit from 448 K in r²SCAN+rVV10 (solid C), and only the favouring of that solid keeps this from counting. How much of it would form wasn't calculated. "}]}, {"quantity": "the lowest temperature at which the precursor by itself goes on depositing its metal, or a carbide, nitride, oxide or phosphide of it, in K", "methods_and_checks": ["Our own mean-field simulations of thermal ALD on one face of the film, every 25 °C from 50 to 650 °C, with rate constants from plane-wave DFT: rev-vdW-DF2's structures and vibrations, and each functional's single points. Doses are 10 Pa of the precursor for 2 s and 100 Pa of each co-reactant for 10 s. optB88-vdW is close kin to rev-vdW-DF2, and RPBE has no dispersion, which can give a molecule a false barrier to landing. The model has only the film's own surface and buries free carbon only where a quantity says so, so it can miss the decomposition that ends a real window. It assumes that by-products never return, so that an uphill cycle can run, that a dose of Si or B limits itself, and that just one layer of a compound film can react in a cycle, and mixes freely. It also assumes that H and a co-reactant's own species don't crowd the precursor's, though in DFT's layers they do. Many windows rest on that, so a note gives rev-vdW-DF2's value with shared crowding where it differs. Each cycle has its own list of steps, whose choice can change a carbon-bearing precursor's growth hundreds of times, and decide whether there is any. A full layer can jam, since a step's products need their whole size in it, which can give a false lack of growth. Growth can be very sensitive to those sizes: making one residue 7% smaller cut one cycle's a hundredfold, and giving fragments that differ only in H their own sizes, in place of one, moved some onsets by over 200 K, in several functionals alike. Growth counts as the film's where it's near its composition, the precursor doesn't go on depositing with its residues, and no one foreign solid stays favoured, with over one atom a nm² of its foreign elements on the face, through all the doses (in unlimited growth, the precursor's) of the last cycle, or of most of the last ones where they swing. One usually is after some dose, so a real film may be impure. Growth doesn't count as self-limited where a longer dose of the precursor, or of a co-reactant with Al or Zn, was found to raise the deposit steeply, to several layers. All four functionals put every checked deposition from a halide, a carbonyl or RuO4 too far uphill, by about half of its enthalpy's mean size, so a lack of growth, or etching, may be false even where they agree. This model missed our pass mark against published processes (70% of each outcome right, and temperatures within 50 K, better than guessing their median and 75% in order). So did an earlier version, whose cases guided its changes. It ran at its own doses, on flat faces, and is fitted to no case, but wasn't built blind to any. Growth counted, self-limited or not, at any temperature that the paper tried, unless one foreign solid stayed favoured. The figures are rev-vdW-DF2's. Its new cases are too few for a pass. Of 6 processes that grew the metal, it grew it in 3, but all of those are just old cases with one more dose. In 6 that grew an oxide or a nitride, it grew no metal, but nothing else either. For 7 precursors, its temperatures of decomposition were a mean 219 K from the published ones (42% of the absolute temperature; +162 K with its sign), or 120 K (23%; +40 K) if their carbon can become graphite, against 85 K for guessing their median. Many of the published ones are only upper bounds, and one is disputed. On the old cases, which are no test of the changes, it grew the metal in 19 of the 24 that did (RPBE in 4, and rev-vdW-DF2 in 2 if every adsorbate crowds every other), and wrongly in 3 of the 11 that didn't. It was off by 78 K (16%; +58 K) in 18 lowest reported temperatures of growth, against 47 K for guessing, and by 267 K (50%; +255 K) in 8 of decomposition, or 126 K (24%; +37 K) with graphite, against 86 K. Temperatures outside 50 to 650 °C count as those ends, and without graphite 9 of the 15 precursors didn't decompose below 650 °C. Most of the processes that grew the metal burn the ligands of Ru, Rh or Ir, and none confirms the model's growth from a chloride, or of a silicide or an aluminide. The model also missed our pass mark on published processes for Co, Cu, Ni, Pt, W and four nitrides, with no silicide or aluminide among them. They were listed beforehand, but the model was then changed after runs on closely related cycles, and a few weren't calculated. In rev-vdW-DF2 it grew the metal in 13 of 15 that did (7 if every adsorbate crowds every other, and 4 in RPBE), though two of those were only a Cu precursor's own decomposition. The count stayed at 13 until more of nitrogen's steps were added, which made it 14, but that came after these results had been seen, so the gain is no test. It grew the metal in just 2 of 12 more that had been set aside as poorer tests. It grew a conducting nitride in 2 of 10 that did, and only from 450 °C. Of 28 that gave an oxide, another nitride or nothing, it wrongly grew the conductor in 11 (4 with that crowding), and nothing in 14. With O₂ or O₃ as the only co-reactant, all 12 processes of Co, Cu, Ni and W really gave oxides, but it gave the metal in 7. It was off by a mean 122 K (23% of the absolute temperature; +89 K with its sign) in 11 lowest reported temperatures of growth, most of all on the nitrides, against 79 K for guessing their median. In 11 temperatures of decomposition, many only bounds and none on Cu or Ni, it was off by 264 K (51%; +264 K), or 135 K (26%; +84 K) with graphite, against 66 K. Those figures count as 650 °C the 2 that didn't grow below that, and the 7 that didn't decompose (1 with graphite)."], "members": [{"member": "Ir(C2H4)2(acac)", "note": "No temperature can be given in RPBE. The precursor's carbon has no sink in the model's main runs, so any that stays shuts the face, and limits the growth by assumption. A lack of deposition by the precursor alone, or a window's upper end, is therefore no sign that it's stable. In the other limit, if its carbon can also become graphite with no barrier, which may be too easy, the precursor alone first goes on depositing at 150 °C in rev-vdW-DF2. Only bare C atoms and chains become graphite, so any other fragments can jam the face, and delay that by over 100 K.", "rev-vdW-DF2": 623.0, "r²SCAN+rVV10": 648.0, "optB88-vdW": 598.0}, {"member": "Ir(C2H4)2Cp", "note": "No temperature can be given in rev-vdW-DF2, r²SCAN+rVV10, optB88-vdW and RPBE. The precursor's carbon has no sink in the model's main runs, so any that stays shuts the face, and limits the growth by assumption. A lack of deposition by the precursor alone, or a window's upper end, is therefore no sign that it's stable. In the other limit, if its carbon can also become graphite with no barrier, which may be too easy, the precursor alone first goes on depositing at 400 °C in rev-vdW-DF2. Only bare C atoms and chains become graphite, so any other fragments can jam the face, and delay that by over 100 K."}, {"member": "Ir(CH2CHCH2)(CO)3", "note": "With shared crowding, 373 K. The precursor's carbon has no sink in the model's main runs, so any that stays shuts the face, and limits the growth by assumption. A lack of deposition by the precursor alone, or a window's upper end, is therefore no sign that it's stable. In the other limit, if its carbon can also become graphite with no barrier, which may be too easy, the precursor alone first goes on depositing at 75 °C in rev-vdW-DF2. Only bare C atoms and chains become graphite, so any other fragments can jam the face, and delay that by over 100 K.", "rev-vdW-DF2": 348.0, "r²SCAN+rVV10": 373.0, "optB88-vdW": 348.0, "RPBE": 473.0}, {"member": "Ir(CH2CHCH2)3", "note": "No temperature can be given in RPBE. With shared crowding, 623 K. As the precursor lands, a ligand already lets go of much of its hold on the metal, so its binding includes that, and its first barriers aren't those of the whole molecule. Whether a search finds such a form is partly chance, and can make similar precursors' binding differ by over 2 eV. The precursor's carbon has no sink in the model's main runs, so any that stays shuts the face, and limits the growth by assumption. A lack of deposition by the precursor alone, or a window's upper end, is therefore no sign that it's stable. In the other limit, if its carbon can also become graphite with no barrier, which may be too easy, the precursor alone first goes on depositing at 200 °C in rev-vdW-DF2. Only bare C atoms and chains become graphite, so any other fragments can jam the face, and delay that by over 100 K.", "rev-vdW-DF2": 673.0, "r²SCAN+rVV10": 573.0, "optB88-vdW": 648.0}, {"member": "Ir(CH2CHCHCH2)Cp", "note": "No temperature can be given in RPBE. With shared crowding, 773 K. The precursor's carbon has no sink in the model's main runs, so any that stays shuts the face, and limits the growth by assumption. A lack of deposition by the precursor alone, or a window's upper end, is therefore no sign that it's stable. In the other limit, if its carbon can also become graphite with no barrier, which may be too easy, the precursor alone first goes on depositing at 475 °C in rev-vdW-DF2. Only bare C atoms and chains become graphite, so any other fragments can jam the face, and delay that by over 100 K.", "rev-vdW-DF2": 848.0, "r²SCAN+rVV10": 873.0, "optB88-vdW": 848.0}, {"member": "Ir(EtCp)(CO)2", "note": "No temperature can be given in r²SCAN+rVV10. With shared crowding, 373 K. At 475 °C in rev-vdW-DF2; 500 °C in r²SCAN+rVV10; 375 °C in optB88-vdW the deposit rises in step with the precursor's dose, though the precursor alone deposits almost nothing. That run has only the shared steps, and may crowd the precursor's own O, N or Si differently, so either result may be false. As the precursor lands, a ligand already lets go of much of its hold on the metal, so its binding includes that, and its first barriers aren't those of the whole molecule. Whether a search finds such a form is partly chance, and can make similar precursors' binding differ by over 2 eV. The precursor's carbon has no sink in the model's main runs, so any that stays shuts the face, and limits the growth by assumption. A lack of deposition by the precursor alone, or a window's upper end, is therefore no sign that it's stable. In the other limit, if its carbon can also become graphite with no barrier, which may be too easy, the precursor alone first goes on depositing at 225 °C in rev-vdW-DF2. Only bare C atoms and chains become graphite, so any other fragments can jam the face, and delay that by over 100 K.", "optB88-vdW": 473.0, "RPBE": 598.0}, {"member": "Ir(EtCp)(chd)", "note": "No temperature can be given in rev-vdW-DF2, r²SCAN+rVV10, optB88-vdW and RPBE. The precursor's carbon has no sink in the model's main runs, so any that stays shuts the face, and limits the growth by assumption. A lack of deposition by the precursor alone, or a window's upper end, is therefore no sign that it's stable. In the other limit, if its carbon can also become graphite with no barrier, which may be too easy, the precursor alone first goes on depositing at 350 °C in rev-vdW-DF2. Only bare C atoms and chains become graphite, so any other fragments can jam the face, and delay that by over 100 K."}, {"member": "Ir(EtCp)(cod)", "note": "No temperature can be given in rev-vdW-DF2, r²SCAN+rVV10, optB88-vdW and RPBE. The precursor's carbon has no sink in the model's main runs, so any that stays shuts the face, and limits the growth by assumption. A lack of deposition by the precursor alone, or a window's upper end, is therefore no sign that it's stable. In the other limit, if its carbon can also become graphite with no barrier, which may be too easy, the precursor alone first goes on depositing at 350 °C in rev-vdW-DF2. Only bare C atoms and chains become graphite, so any other fragments can jam the face, and delay that by over 100 K."}, {"member": "Ir(Me-amd)(CO)2", "note": "With shared crowding, 398 K. The precursor's carbon has no sink in the model's main runs, so any that stays shuts the face, and limits the growth by assumption. A lack of deposition by the precursor alone, or a window's upper end, is therefore no sign that it's stable. In the other limit, if its carbon can also become graphite with no barrier, which may be too easy, the precursor alone first goes on depositing at 175 °C in rev-vdW-DF2. Only bare C atoms and chains become graphite, so any other fragments can jam the face, and delay that by over 100 K.", "r²SCAN+rVV10": 548.0, "optB88-vdW": 448.0, "RPBE": 473.0}, {"member": "Ir(MeCp)(chd)", "note": "No temperature can be given in rev-vdW-DF2, r²SCAN+rVV10, optB88-vdW and RPBE. The precursor's carbon has no sink in the model's main runs, so any that stays shuts the face, and limits the growth by assumption. A lack of deposition by the precursor alone, or a window's upper end, is therefore no sign that it's stable. In the other limit, if its carbon can also become graphite with no barrier, which may be too easy, the precursor alone first goes on depositing at 425 °C in rev-vdW-DF2. Only bare C atoms and chains become graphite, so any other fragments can jam the face, and delay that by over 100 K."}, {"member": "Ir(MeCp)(cod)", "note": "No temperature can be given in rev-vdW-DF2, r²SCAN+rVV10, optB88-vdW and RPBE. The precursor's carbon has no sink in the model's main runs, so any that stays shuts the face, and limits the growth by assumption. A lack of deposition by the precursor alone, or a window's upper end, is therefore no sign that it's stable. In the other limit, if its carbon can also become graphite with no barrier, which may be too easy, the precursor alone first goes on depositing at 400 °C in rev-vdW-DF2. Only bare C atoms and chains become graphite, so any other fragments can jam the face, and delay that by over 100 K."}, {"member": "Ir(acac)(CO)2", "note": "No temperature can be given in RPBE. The precursor's carbon has no sink in the model's main runs, so any that stays shuts the face, and limits the growth by assumption. A lack of deposition by the precursor alone, or a window's upper end, is therefore no sign that it's stable. In the other limit, if its carbon can also become graphite with no barrier, which may be too easy, the precursor alone first goes on depositing at 175 °C in rev-vdW-DF2. Only bare C atoms and chains become graphite, so any other fragments can jam the face, and delay that by over 100 K.", "rev-vdW-DF2": 573.0, "r²SCAN+rVV10": 598.0, "optB88-vdW": 573.0}, {"member": "Ir(acac)3", "note": "No temperature can be given in rev-vdW-DF2, r²SCAN+rVV10, optB88-vdW and RPBE. The precursor's carbon has no sink in the model's main runs, so any that stays shuts the face, and limits the growth by assumption. A lack of deposition by the precursor alone, or a window's upper end, is therefore no sign that it's stable. In the other limit, if its carbon can also become graphite with no barrier, which may be too easy, the precursor alone first goes on depositing at 225 °C in rev-vdW-DF2. Only bare C atoms and chains become graphite, so any other fragments can jam the face, and delay that by over 100 K."}, {"member": "Ir(cod)Cp", "note": "No temperature can be given in rev-vdW-DF2, r²SCAN+rVV10, optB88-vdW and RPBE. With shared crowding, 923 K. The precursor's carbon has no sink in the model's main runs, so any that stays shuts the face, and limits the growth by assumption. A lack of deposition by the precursor alone, or a window's upper end, is therefore no sign that it's stable. In the other limit, if its carbon can also become graphite with no barrier, which may be too easy, the precursor alone first goes on depositing at 450 °C in rev-vdW-DF2. Only bare C atoms and chains become graphite, so any other fragments can jam the face, and delay that by over 100 K."}, {"member": "Ir(hfac)(CO)2", "note": "No temperature can be given in rev-vdW-DF2, r²SCAN+rVV10, optB88-vdW and RPBE. The precursor's carbon has no sink in the model's main runs, so any that stays shuts the face, and limits the growth by assumption. A lack of deposition by the precursor alone, or a window's upper end, is therefore no sign that it's stable. In the other limit, if its carbon can also become graphite with no barrier, which may be too easy, the precursor alone still stops up to 650 °C in rev-vdW-DF2. Other residues, or fragments that don't reach bare C, can still shut the face, so that is no sign of stability either."}, {"member": "IrCl(CO)3", "note": "The precursor's carbon has no sink in the model's main runs, so any that stays shuts the face, and limits the growth by assumption. A lack of deposition by the precursor alone, or a window's upper end, is therefore no sign that it's stable. In the other limit, if its carbon can also become graphite with no barrier, which may be too easy, the precursor alone first goes on depositing at 200 °C in rev-vdW-DF2. Only bare C atoms and chains become graphite, so any other fragments can jam the face, and delay that by over 100 K. IrCl3 (which is assumed to be as volatile as IrI3) leaves as fast as its vapour pressure in the model allows at 525 to 600 °C in rev-vdW-DF2; 575 to 650 °C in r²SCAN+rVV10; 550 to 650 °C in optB88-vdW. That rate is an upper bound, and the pressure can be several powers of ten off, so any etching, onset or end of growth there is unsure.", "rev-vdW-DF2": 473.0, "optB88-vdW": 498.0, "RPBE": 498.0}, {"member": "IrCl3", "note": "In rev-vdW-DF2, if it is as volatile as IrI3, IrCl3's dose is over 10,000 times its vapour pressure at 50 to 600 °C, so it would probably just condense there. The model doesn't let it, so any growth there may be false.", "rev-vdW-DF2": 498.0, "r²SCAN+rVV10": 548.0, "optB88-vdW": 498.0, "RPBE": 498.0}, {"member": "IrCp(CO)2", "note": "No temperature can be given in rev-vdW-DF2, r²SCAN+rVV10, optB88-vdW and RPBE. As the precursor lands, a ligand already lets go of much of its hold on the metal, so its binding includes that, and its first barriers aren't those of the whole molecule. Whether a search finds such a form is partly chance, and can make similar precursors' binding differ by over 2 eV. The precursor's carbon has no sink in the model's main runs, so any that stays shuts the face, and limits the growth by assumption. A lack of deposition by the precursor alone, or a window's upper end, is therefore no sign that it's stable. In the other limit, if its carbon can also become graphite with no barrier, which may be too easy, the precursor alone first goes on depositing at 450 °C in rev-vdW-DF2. Only bare C atoms and chains become graphite, so any other fragments can jam the face, and delay that by over 100 K."}, {"member": "IrF6", "note": "None up to 923 K in rev-vdW-DF2, r²SCAN+rVV10, optB88-vdW and RPBE."}, {"member": "IrH(CO)4", "note": "With shared crowding, 373 K. The precursor's carbon has no sink in the model's main runs, so any that stays shuts the face, and limits the growth by assumption. A lack of deposition by the precursor alone, or a window's upper end, is therefore no sign that it's stable. In the other limit, if its carbon can also become graphite with no barrier, which may be too easy, the precursor alone first goes on depositing at 75 °C in rev-vdW-DF2. Only bare C atoms and chains become graphite, so any other fragments can jam the face, and delay that by over 100 K.", "rev-vdW-DF2": 348.0, "r²SCAN+rVV10": 373.0, "optB88-vdW": 348.0, "RPBE": 348.0}, {"member": "IrH(PF3)4", "note": "None up to 923 K in rev-vdW-DF2 and RPBE.", "r²SCAN+rVV10": 373.0, "optB88-vdW": 448.0}]}, {"quantity": "the lowest temperature at which one dose of the precursor by itself leaves a C atom a nm² in broken ligands, in K", "methods_and_checks": ["Our own mean-field simulations of thermal ALD on one face of the film, every 25 °C from 50 to 650 °C, with rate constants from plane-wave DFT: rev-vdW-DF2's structures and vibrations, and each functional's single points. Doses are 10 Pa of the precursor for 2 s and 100 Pa of each co-reactant for 10 s. optB88-vdW is close kin to rev-vdW-DF2, and RPBE has no dispersion, which can give a molecule a false barrier to landing. The model has only the film's own surface and buries free carbon only where a quantity says so, so it can miss the decomposition that ends a real window. It assumes that by-products never return, so that an uphill cycle can run, that a dose of Si or B limits itself, and that just one layer of a compound film can react in a cycle, and mixes freely. It also assumes that H and a co-reactant's own species don't crowd the precursor's, though in DFT's layers they do. Many windows rest on that, so a note gives rev-vdW-DF2's value with shared crowding where it differs. Each cycle has its own list of steps, whose choice can change a carbon-bearing precursor's growth hundreds of times, and decide whether there is any. A full layer can jam, since a step's products need their whole size in it, which can give a false lack of growth. Growth can be very sensitive to those sizes: making one residue 7% smaller cut one cycle's a hundredfold, and giving fragments that differ only in H their own sizes, in place of one, moved some onsets by over 200 K, in several functionals alike. Growth counts as the film's where it's near its composition, the precursor doesn't go on depositing with its residues, and no one foreign solid stays favoured, with over one atom a nm² of its foreign elements on the face, through all the doses (in unlimited growth, the precursor's) of the last cycle, or of most of the last ones where they swing. One usually is after some dose, so a real film may be impure. Growth doesn't count as self-limited where a longer dose of the precursor, or of a co-reactant with Al or Zn, was found to raise the deposit steeply, to several layers. All four functionals put every checked deposition from a halide, a carbonyl or RuO4 too far uphill, by about half of its enthalpy's mean size, so a lack of growth, or etching, may be false even where they agree. This model missed our pass mark against published processes (70% of each outcome right, and temperatures within 50 K, better than guessing their median and 75% in order). So did an earlier version, whose cases guided its changes. It ran at its own doses, on flat faces, and is fitted to no case, but wasn't built blind to any. Growth counted, self-limited or not, at any temperature that the paper tried, unless one foreign solid stayed favoured. The figures are rev-vdW-DF2's. Its new cases are too few for a pass. Of 6 processes that grew the metal, it grew it in 3, but all of those are just old cases with one more dose. In 6 that grew an oxide or a nitride, it grew no metal, but nothing else either. For 7 precursors, its temperatures of decomposition were a mean 219 K from the published ones (42% of the absolute temperature; +162 K with its sign), or 120 K (23%; +40 K) if their carbon can become graphite, against 85 K for guessing their median. Many of the published ones are only upper bounds, and one is disputed. On the old cases, which are no test of the changes, it grew the metal in 19 of the 24 that did (RPBE in 4, and rev-vdW-DF2 in 2 if every adsorbate crowds every other), and wrongly in 3 of the 11 that didn't. It was off by 78 K (16%; +58 K) in 18 lowest reported temperatures of growth, against 47 K for guessing, and by 267 K (50%; +255 K) in 8 of decomposition, or 126 K (24%; +37 K) with graphite, against 86 K. Temperatures outside 50 to 650 °C count as those ends, and without graphite 9 of the 15 precursors didn't decompose below 650 °C. Most of the processes that grew the metal burn the ligands of Ru, Rh or Ir, and none confirms the model's growth from a chloride, or of a silicide or an aluminide. The model also missed our pass mark on published processes for Co, Cu, Ni, Pt, W and four nitrides, with no silicide or aluminide among them. They were listed beforehand, but the model was then changed after runs on closely related cycles, and a few weren't calculated. In rev-vdW-DF2 it grew the metal in 13 of 15 that did (7 if every adsorbate crowds every other, and 4 in RPBE), though two of those were only a Cu precursor's own decomposition. The count stayed at 13 until more of nitrogen's steps were added, which made it 14, but that came after these results had been seen, so the gain is no test. It grew the metal in just 2 of 12 more that had been set aside as poorer tests. It grew a conducting nitride in 2 of 10 that did, and only from 450 °C. Of 28 that gave an oxide, another nitride or nothing, it wrongly grew the conductor in 11 (4 with that crowding), and nothing in 14. With O₂ or O₃ as the only co-reactant, all 12 processes of Co, Cu, Ni and W really gave oxides, but it gave the metal in 7. It was off by a mean 122 K (23% of the absolute temperature; +89 K with its sign) in 11 lowest reported temperatures of growth, most of all on the nitrides, against 79 K for guessing their median. In 11 temperatures of decomposition, many only bounds and none on Cu or Ni, it was off by 264 K (51%; +264 K), or 135 K (26%; +84 K) with graphite, against 66 K. Those figures count as 650 °C the 2 that didn't grow below that, and the 7 that didn't decompose (1 with graphite)."], "members": [{"member": "Ir(C2H4)2(acac)", "note": "None up to 923 K in RPBE. Perhaps lower in rev-vdW-DF2, r²SCAN+rVV10 and optB88-vdW. The precursor's carbon has no sink in the model's main runs, so any that stays shuts the face, and limits the growth by assumption. A lack of deposition by the precursor alone, or a window's upper end, is therefore no sign that it's stable. In the other limit, if its carbon can also become graphite with no barrier, which may be too easy, the precursor alone first goes on depositing at 150 °C in rev-vdW-DF2. Only bare C atoms and chains become graphite, so any other fragments can jam the face, and delay that by over 100 K."}, {"member": "Ir(C2H4)2Cp", "note": "None up to 923 K in RPBE. Perhaps lower in rev-vdW-DF2, r²SCAN+rVV10 and optB88-vdW. The precursor's carbon has no sink in the model's main runs, so any that stays shuts the face, and limits the growth by assumption. A lack of deposition by the precursor alone, or a window's upper end, is therefore no sign that it's stable. In the other limit, if its carbon can also become graphite with no barrier, which may be too easy, the precursor alone first goes on depositing at 400 °C in rev-vdW-DF2. Only bare C atoms and chains become graphite, so any other fragments can jam the face, and delay that by over 100 K."}, {"member": "Ir(CH2CHCH2)(CO)3", "note": "Perhaps lower in rev-vdW-DF2, r²SCAN+rVV10 and optB88-vdW. With shared crowding, 398 K. The precursor's carbon has no sink in the model's main runs, so any that stays shuts the face, and limits the growth by assumption. A lack of deposition by the precursor alone, or a window's upper end, is therefore no sign that it's stable. In the other limit, if its carbon can also become graphite with no barrier, which may be too easy, the precursor alone first goes on depositing at 75 °C in rev-vdW-DF2. Only bare C atoms and chains become graphite, so any other fragments can jam the face, and delay that by over 100 K.", "RPBE": 498.0}, {"member": "Ir(CH2CHCH2)3", "note": "None up to 923 K in RPBE. Perhaps lower in rev-vdW-DF2, r²SCAN+rVV10 and optB88-vdW. As the precursor lands, a ligand already lets go of much of its hold on the metal, so its binding includes that, and its first barriers aren't those of the whole molecule. Whether a search finds such a form is partly chance, and can make similar precursors' binding differ by over 2 eV. The precursor's carbon has no sink in the model's main runs, so any that stays shuts the face, and limits the growth by assumption. A lack of deposition by the precursor alone, or a window's upper end, is therefore no sign that it's stable. In the other limit, if its carbon can also become graphite with no barrier, which may be too easy, the precursor alone first goes on depositing at 200 °C in rev-vdW-DF2. Only bare C atoms and chains become graphite, so any other fragments can jam the face, and delay that by over 100 K."}, {"member": "Ir(CH2CHCHCH2)Cp", "note": "None up to 923 K in RPBE. Perhaps lower in rev-vdW-DF2, r²SCAN+rVV10 and optB88-vdW. The precursor's carbon has no sink in the model's main runs, so any that stays shuts the face, and limits the growth by assumption. A lack of deposition by the precursor alone, or a window's upper end, is therefore no sign that it's stable. In the other limit, if its carbon can also become graphite with no barrier, which may be too easy, the precursor alone first goes on depositing at 475 °C in rev-vdW-DF2. Only bare C atoms and chains become graphite, so any other fragments can jam the face, and delay that by over 100 K."}, {"member": "Ir(EtCp)(CO)2", "note": "Perhaps lower in rev-vdW-DF2, r²SCAN+rVV10 and optB88-vdW. At 475 °C in rev-vdW-DF2; 500 °C in r²SCAN+rVV10; 375 °C in optB88-vdW the deposit rises in step with the precursor's dose, though the precursor alone deposits almost nothing. That run has only the shared steps, and may crowd the precursor's own O, N or Si differently, so either result may be false. As the precursor lands, a ligand already lets go of much of its hold on the metal, so its binding includes that, and its first barriers aren't those of the whole molecule. Whether a search finds such a form is partly chance, and can make similar precursors' binding differ by over 2 eV. The precursor's carbon has no sink in the model's main runs, so any that stays shuts the face, and limits the growth by assumption. A lack of deposition by the precursor alone, or a window's upper end, is therefore no sign that it's stable. In the other limit, if its carbon can also become graphite with no barrier, which may be too easy, the precursor alone first goes on depositing at 225 °C in rev-vdW-DF2. Only bare C atoms and chains become graphite, so any other fragments can jam the face, and delay that by over 100 K."}, {"member": "Ir(EtCp)(chd)", "note": "None up to 923 K in RPBE. Perhaps lower in rev-vdW-DF2, r²SCAN+rVV10 and optB88-vdW. The precursor's carbon has no sink in the model's main runs, so any that stays shuts the face, and limits the growth by assumption. A lack of deposition by the precursor alone, or a window's upper end, is therefore no sign that it's stable. In the other limit, if its carbon can also become graphite with no barrier, which may be too easy, the precursor alone first goes on depositing at 350 °C in rev-vdW-DF2. Only bare C atoms and chains become graphite, so any other fragments can jam the face, and delay that by over 100 K."}, {"member": "Ir(EtCp)(cod)", "note": "None up to 923 K in RPBE. Perhaps lower in rev-vdW-DF2, r²SCAN+rVV10 and optB88-vdW. The precursor's carbon has no sink in the model's main runs, so any that stays shuts the face, and limits the growth by assumption. A lack of deposition by the precursor alone, or a window's upper end, is therefore no sign that it's stable. In the other limit, if its carbon can also become graphite with no barrier, which may be too easy, the precursor alone first goes on depositing at 350 °C in rev-vdW-DF2. Only bare C atoms and chains become graphite, so any other fragments can jam the face, and delay that by over 100 K."}, {"member": "Ir(Me-amd)(CO)2", "note": "Perhaps lower in rev-vdW-DF2, r²SCAN+rVV10 and optB88-vdW. The precursor's carbon has no sink in the model's main runs, so any that stays shuts the face, and limits the growth by assumption. A lack of deposition by the precursor alone, or a window's upper end, is therefore no sign that it's stable. In the other limit, if its carbon can also become graphite with no barrier, which may be too easy, the precursor alone first goes on depositing at 175 °C in rev-vdW-DF2. Only bare C atoms and chains become graphite, so any other fragments can jam the face, and delay that by over 100 K.", "RPBE": 448.0}, {"member": "Ir(MeCp)(chd)", "note": "None up to 923 K in RPBE. Perhaps lower in rev-vdW-DF2, r²SCAN+rVV10 and optB88-vdW. The precursor's carbon has no sink in the model's main runs, so any that stays shuts the face, and limits the growth by assumption. A lack of deposition by the precursor alone, or a window's upper end, is therefore no sign that it's stable. In the other limit, if its carbon can also become graphite with no barrier, which may be too easy, the precursor alone first goes on depositing at 425 °C in rev-vdW-DF2. Only bare C atoms and chains become graphite, so any other fragments can jam the face, and delay that by over 100 K."}, {"member": "Ir(MeCp)(cod)", "note": "None up to 923 K in RPBE. Perhaps lower in rev-vdW-DF2, r²SCAN+rVV10 and optB88-vdW. The precursor's carbon has no sink in the model's main runs, so any that stays shuts the face, and limits the growth by assumption. A lack of deposition by the precursor alone, or a window's upper end, is therefore no sign that it's stable. In the other limit, if its carbon can also become graphite with no barrier, which may be too easy, the precursor alone first goes on depositing at 400 °C in rev-vdW-DF2. Only bare C atoms and chains become graphite, so any other fragments can jam the face, and delay that by over 100 K."}, {"member": "Ir(acac)(CO)2", "note": "None up to 923 K in RPBE. Perhaps lower in rev-vdW-DF2, r²SCAN+rVV10 and optB88-vdW. The precursor's carbon has no sink in the model's main runs, so any that stays shuts the face, and limits the growth by assumption. A lack of deposition by the precursor alone, or a window's upper end, is therefore no sign that it's stable. In the other limit, if its carbon can also become graphite with no barrier, which may be too easy, the precursor alone first goes on depositing at 175 °C in rev-vdW-DF2. Only bare C atoms and chains become graphite, so any other fragments can jam the face, and delay that by over 100 K."}, {"member": "Ir(acac)3", "note": "None up to 923 K in RPBE. Perhaps lower in rev-vdW-DF2, r²SCAN+rVV10 and optB88-vdW. The precursor's carbon has no sink in the model's main runs, so any that stays shuts the face, and limits the growth by assumption. A lack of deposition by the precursor alone, or a window's upper end, is therefore no sign that it's stable. In the other limit, if its carbon can also become graphite with no barrier, which may be too easy, the precursor alone first goes on depositing at 225 °C in rev-vdW-DF2. Only bare C atoms and chains become graphite, so any other fragments can jam the face, and delay that by over 100 K."}, {"member": "Ir(cod)Cp", "note": "None up to 923 K in RPBE. Perhaps lower in rev-vdW-DF2, r²SCAN+rVV10 and optB88-vdW. The precursor's carbon has no sink in the model's main runs, so any that stays shuts the face, and limits the growth by assumption. A lack of deposition by the precursor alone, or a window's upper end, is therefore no sign that it's stable. In the other limit, if its carbon can also become graphite with no barrier, which may be too easy, the precursor alone first goes on depositing at 450 °C in rev-vdW-DF2. Only bare C atoms and chains become graphite, so any other fragments can jam the face, and delay that by over 100 K."}, {"member": "Ir(hfac)(CO)2", "note": "None up to 923 K in RPBE. Perhaps lower in rev-vdW-DF2, r²SCAN+rVV10 and optB88-vdW. The precursor's carbon has no sink in the model's main runs, so any that stays shuts the face, and limits the growth by assumption. A lack of deposition by the precursor alone, or a window's upper end, is therefore no sign that it's stable. In the other limit, if its carbon can also become graphite with no barrier, which may be too easy, the precursor alone still stops up to 650 °C in rev-vdW-DF2. Other residues, or fragments that don't reach bare C, can still shut the face, so that is no sign of stability either."}, {"member": "IrCl(CO)3", "note": "None up to 923 K in rev-vdW-DF2, r²SCAN+rVV10, optB88-vdW and RPBE. The precursor's carbon has no sink in the model's main runs, so any that stays shuts the face, and limits the growth by assumption. A lack of deposition by the precursor alone, or a window's upper end, is therefore no sign that it's stable. In the other limit, if its carbon can also become graphite with no barrier, which may be too easy, the precursor alone first goes on depositing at 200 °C in rev-vdW-DF2. Only bare C atoms and chains become graphite, so any other fragments can jam the face, and delay that by over 100 K. IrCl3 (which is assumed to be as volatile as IrI3) leaves as fast as its vapour pressure in the model allows at 525 to 600 °C in rev-vdW-DF2; 575 to 650 °C in r²SCAN+rVV10; 550 to 650 °C in optB88-vdW. That rate is an upper bound, and the pressure can be several powers of ten off, so any etching, onset or end of growth there is unsure."}, {"member": "IrCp(CO)2", "note": "Perhaps lower in rev-vdW-DF2, r²SCAN+rVV10 and optB88-vdW. With shared crowding, 373 K. As the precursor lands, a ligand already lets go of much of its hold on the metal, so its binding includes that, and its first barriers aren't those of the whole molecule. Whether a search finds such a form is partly chance, and can make similar precursors' binding differ by over 2 eV. The precursor's carbon has no sink in the model's main runs, so any that stays shuts the face, and limits the growth by assumption. A lack of deposition by the precursor alone, or a window's upper end, is therefore no sign that it's stable. In the other limit, if its carbon can also become graphite with no barrier, which may be too easy, the precursor alone first goes on depositing at 450 °C in rev-vdW-DF2. Only bare C atoms and chains become graphite, so any other fragments can jam the face, and delay that by over 100 K.", "RPBE": 598.0}, {"member": "IrH(CO)4", "note": "None up to 923 K in rev-vdW-DF2, r²SCAN+rVV10, optB88-vdW and RPBE. The precursor's carbon has no sink in the model's main runs, so any that stays shuts the face, and limits the growth by assumption. A lack of deposition by the precursor alone, or a window's upper end, is therefore no sign that it's stable. In the other limit, if its carbon can also become graphite with no barrier, which may be too easy, the precursor alone first goes on depositing at 75 °C in rev-vdW-DF2. Only bare C atoms and chains become graphite, so any other fragments can jam the face, and delay that by over 100 K."}]}, {"quantity": "the lowest temperature at which the precursor by itself goes on depositing if its carbon can also become graphite with no barrier, in K", "methods_and_checks": ["Our own mean-field simulations of thermal ALD on one face of the film, every 25 °C from 50 to 650 °C, with rate constants from plane-wave DFT: rev-vdW-DF2's structures and vibrations, and each functional's single points. Doses are 10 Pa of the precursor for 2 s and 100 Pa of each co-reactant for 10 s. optB88-vdW is close kin to rev-vdW-DF2, and RPBE has no dispersion, which can give a molecule a false barrier to landing. The model has only the film's own surface and buries free carbon only where a quantity says so, so it can miss the decomposition that ends a real window. It assumes that by-products never return, so that an uphill cycle can run, that a dose of Si or B limits itself, and that just one layer of a compound film can react in a cycle, and mixes freely. It also assumes that H and a co-reactant's own species don't crowd the precursor's, though in DFT's layers they do. Many windows rest on that, so a note gives rev-vdW-DF2's value with shared crowding where it differs. Each cycle has its own list of steps, whose choice can change a carbon-bearing precursor's growth hundreds of times, and decide whether there is any. A full layer can jam, since a step's products need their whole size in it, which can give a false lack of growth. Growth can be very sensitive to those sizes: making one residue 7% smaller cut one cycle's a hundredfold, and giving fragments that differ only in H their own sizes, in place of one, moved some onsets by over 200 K, in several functionals alike. Growth counts as the film's where it's near its composition, the precursor doesn't go on depositing with its residues, and no one foreign solid stays favoured, with over one atom a nm² of its foreign elements on the face, through all the doses (in unlimited growth, the precursor's) of the last cycle, or of most of the last ones where they swing. One usually is after some dose, so a real film may be impure. Growth doesn't count as self-limited where a longer dose of the precursor, or of a co-reactant with Al or Zn, was found to raise the deposit steeply, to several layers. All four functionals put every checked deposition from a halide, a carbonyl or RuO4 too far uphill, by about half of its enthalpy's mean size, so a lack of growth, or etching, may be false even where they agree. This model missed our pass mark against published processes (70% of each outcome right, and temperatures within 50 K, better than guessing their median and 75% in order). So did an earlier version, whose cases guided its changes. It ran at its own doses, on flat faces, and is fitted to no case, but wasn't built blind to any. Growth counted, self-limited or not, at any temperature that the paper tried, unless one foreign solid stayed favoured. The figures are rev-vdW-DF2's. Its new cases are too few for a pass. Of 6 processes that grew the metal, it grew it in 3, but all of those are just old cases with one more dose. In 6 that grew an oxide or a nitride, it grew no metal, but nothing else either. For 7 precursors, its temperatures of decomposition were a mean 219 K from the published ones (42% of the absolute temperature; +162 K with its sign), or 120 K (23%; +40 K) if their carbon can become graphite, against 85 K for guessing their median. Many of the published ones are only upper bounds, and one is disputed. On the old cases, which are no test of the changes, it grew the metal in 19 of the 24 that did (RPBE in 4, and rev-vdW-DF2 in 2 if every adsorbate crowds every other), and wrongly in 3 of the 11 that didn't. It was off by 78 K (16%; +58 K) in 18 lowest reported temperatures of growth, against 47 K for guessing, and by 267 K (50%; +255 K) in 8 of decomposition, or 126 K (24%; +37 K) with graphite, against 86 K. Temperatures outside 50 to 650 °C count as those ends, and without graphite 9 of the 15 precursors didn't decompose below 650 °C. Most of the processes that grew the metal burn the ligands of Ru, Rh or Ir, and none confirms the model's growth from a chloride, or of a silicide or an aluminide. The model also missed our pass mark on published processes for Co, Cu, Ni, Pt, W and four nitrides, with no silicide or aluminide among them. They were listed beforehand, but the model was then changed after runs on closely related cycles, and a few weren't calculated. In rev-vdW-DF2 it grew the metal in 13 of 15 that did (7 if every adsorbate crowds every other, and 4 in RPBE), though two of those were only a Cu precursor's own decomposition. The count stayed at 13 until more of nitrogen's steps were added, which made it 14, but that came after these results had been seen, so the gain is no test. It grew the metal in just 2 of 12 more that had been set aside as poorer tests. It grew a conducting nitride in 2 of 10 that did, and only from 450 °C. Of 28 that gave an oxide, another nitride or nothing, it wrongly grew the conductor in 11 (4 with that crowding), and nothing in 14. With O₂ or O₃ as the only co-reactant, all 12 processes of Co, Cu, Ni and W really gave oxides, but it gave the metal in 7. It was off by a mean 122 K (23% of the absolute temperature; +89 K with its sign) in 11 lowest reported temperatures of growth, most of all on the nitrides, against 79 K for guessing their median. In 11 temperatures of decomposition, many only bounds and none on Cu or Ni, it was off by 264 K (51%; +264 K), or 135 K (26%; +84 K) with graphite, against 66 K. Those figures count as 650 °C the 2 that didn't grow below that, and the 7 that didn't decompose (1 with graphite)."], "members": [{"member": "Ir(C2H4)2(acac)", "note": "No temperature can be given in RPBE. With shared crowding, 448 K. The precursor's carbon has no sink in the model's main runs, so any that stays shuts the face, and limits the growth by assumption. A lack of deposition by the precursor alone, or a window's upper end, is therefore no sign that it's stable. In the other limit, if its carbon can also become graphite with no barrier, which may be too easy, the precursor alone first goes on depositing at 150 °C in rev-vdW-DF2. Only bare C atoms and chains become graphite, so any other fragments can jam the face, and delay that by over 100 K.", "rev-vdW-DF2": 423.0, "r²SCAN+rVV10": 473.0, "optB88-vdW": 423.0}, {"member": "Ir(C2H4)2Cp", "note": "No temperature can be given in RPBE. The precursor's carbon has no sink in the model's main runs, so any that stays shuts the face, and limits the growth by assumption. A lack of deposition by the precursor alone, or a window's upper end, is therefore no sign that it's stable. In the other limit, if its carbon can also become graphite with no barrier, which may be too easy, the precursor alone first goes on depositing at 400 °C in rev-vdW-DF2. Only bare C atoms and chains become graphite, so any other fragments can jam the face, and delay that by over 100 K.", "rev-vdW-DF2": 673.0, "r²SCAN+rVV10": 698.0, "optB88-vdW": 673.0}, {"member": "Ir(CH2CHCH2)(CO)3", "note": "With shared crowding, 373 K. The precursor's carbon has no sink in the model's main runs, so any that stays shuts the face, and limits the growth by assumption. A lack of deposition by the precursor alone, or a window's upper end, is therefore no sign that it's stable. In the other limit, if its carbon can also become graphite with no barrier, which may be too easy, the precursor alone first goes on depositing at 75 °C in rev-vdW-DF2. Only bare C atoms and chains become graphite, so any other fragments can jam the face, and delay that by over 100 K.", "rev-vdW-DF2": 348.0, "r²SCAN+rVV10": 373.0, "optB88-vdW": 348.0, "RPBE": 473.0}, {"member": "Ir(CH2CHCH2)3", "note": "No temperature can be given in RPBE. As the precursor lands, a ligand already lets go of much of its hold on the metal, so its binding includes that, and its first barriers aren't those of the whole molecule. Whether a search finds such a form is partly chance, and can make similar precursors' binding differ by over 2 eV. The precursor's carbon has no sink in the model's main runs, so any that stays shuts the face, and limits the growth by assumption. A lack of deposition by the precursor alone, or a window's upper end, is therefore no sign that it's stable. In the other limit, if its carbon can also become graphite with no barrier, which may be too easy, the precursor alone first goes on depositing at 200 °C in rev-vdW-DF2. Only bare C atoms and chains become graphite, so any other fragments can jam the face, and delay that by over 100 K.", "rev-vdW-DF2": 473.0, "optB88-vdW": 473.0}, {"member": "Ir(CH2CHCHCH2)Cp", "note": "No temperature can be given in RPBE. With shared crowding, 723 K. The precursor's carbon has no sink in the model's main runs, so any that stays shuts the face, and limits the growth by assumption. A lack of deposition by the precursor alone, or a window's upper end, is therefore no sign that it's stable. In the other limit, if its carbon can also become graphite with no barrier, which may be too easy, the precursor alone first goes on depositing at 475 °C in rev-vdW-DF2. Only bare C atoms and chains become graphite, so any other fragments can jam the face, and delay that by over 100 K.", "rev-vdW-DF2": 748.0, "r²SCAN+rVV10": 773.0, "optB88-vdW": 748.0}, {"member": "Ir(EtCp)(CO)2", "note": "With shared crowding, 373 K. At 475 °C in rev-vdW-DF2; 500 °C in r²SCAN+rVV10; 375 °C in optB88-vdW the deposit rises in step with the precursor's dose, though the precursor alone deposits almost nothing. That run has only the shared steps, and may crowd the precursor's own O, N or Si differently, so either result may be false. As the precursor lands, a ligand already lets go of much of its hold on the metal, so its binding includes that, and its first barriers aren't those of the whole molecule. Whether a search finds such a form is partly chance, and can make similar precursors' binding differ by over 2 eV. The precursor's carbon has no sink in the model's main runs, so any that stays shuts the face, and limits the growth by assumption. A lack of deposition by the precursor alone, or a window's upper end, is therefore no sign that it's stable. In the other limit, if its carbon can also become graphite with no barrier, which may be too easy, the precursor alone first goes on depositing at 225 °C in rev-vdW-DF2. Only bare C atoms and chains become graphite, so any other fragments can jam the face, and delay that by over 100 K.", "rev-vdW-DF2": 498.0, "r²SCAN+rVV10": 573.0, "optB88-vdW": 473.0, "RPBE": 598.0}, {"member": "Ir(EtCp)(chd)", "note": "No temperature can be given in RPBE. The precursor's carbon has no sink in the model's main runs, so any that stays shuts the face, and limits the growth by assumption. A lack of deposition by the precursor alone, or a window's upper end, is therefore no sign that it's stable. In the other limit, if its carbon can also become graphite with no barrier, which may be too easy, the precursor alone first goes on depositing at 350 °C in rev-vdW-DF2. Only bare C atoms and chains become graphite, so any other fragments can jam the face, and delay that by over 100 K.", "rev-vdW-DF2": 623.0, "r²SCAN+rVV10": 673.0, "optB88-vdW": 623.0}, {"member": "Ir(EtCp)(cod)", "note": "No temperature can be given in RPBE. The precursor's carbon has no sink in the model's main runs, so any that stays shuts the face, and limits the growth by assumption. A lack of deposition by the precursor alone, or a window's upper end, is therefore no sign that it's stable. In the other limit, if its carbon can also become graphite with no barrier, which may be too easy, the precursor alone first goes on depositing at 350 °C in rev-vdW-DF2. Only bare C atoms and chains become graphite, so any other fragments can jam the face, and delay that by over 100 K.", "rev-vdW-DF2": 623.0, "r²SCAN+rVV10": 698.0, "optB88-vdW": 623.0}, {"member": "Ir(Me-amd)(CO)2", "note": "With shared crowding, 398 K. The precursor's carbon has no sink in the model's main runs, so any that stays shuts the face, and limits the growth by assumption. A lack of deposition by the precursor alone, or a window's upper end, is therefore no sign that it's stable. In the other limit, if its carbon can also become graphite with no barrier, which may be too easy, the precursor alone first goes on depositing at 175 °C in rev-vdW-DF2. Only bare C atoms and chains become graphite, so any other fragments can jam the face, and delay that by over 100 K.", "rev-vdW-DF2": 448.0, "r²SCAN+rVV10": 498.0, "optB88-vdW": 448.0, "RPBE": 473.0}, {"member": "Ir(MeCp)(chd)", "note": "No temperature can be given in RPBE. With shared crowding, 673 K. The precursor's carbon has no sink in the model's main runs, so any that stays shuts the face, and limits the growth by assumption. A lack of deposition by the precursor alone, or a window's upper end, is therefore no sign that it's stable. In the other limit, if its carbon can also become graphite with no barrier, which may be too easy, the precursor alone first goes on depositing at 425 °C in rev-vdW-DF2. Only bare C atoms and chains become graphite, so any other fragments can jam the face, and delay that by over 100 K.", "rev-vdW-DF2": 698.0, "r²SCAN+rVV10": 748.0, "optB88-vdW": 673.0}, {"member": "Ir(MeCp)(cod)", "note": "No temperature can be given in RPBE. With shared crowding, 648 K. The precursor's carbon has no sink in the model's main runs, so any that stays shuts the face, and limits the growth by assumption. A lack of deposition by the precursor alone, or a window's upper end, is therefore no sign that it's stable. In the other limit, if its carbon can also become graphite with no barrier, which may be too easy, the precursor alone first goes on depositing at 400 °C in rev-vdW-DF2. Only bare C atoms and chains become graphite, so any other fragments can jam the face, and delay that by over 100 K.", "rev-vdW-DF2": 673.0, "r²SCAN+rVV10": 673.0, "optB88-vdW": 773.0}, {"member": "Ir(acac)(CO)2", "note": "The precursor's carbon has no sink in the model's main runs, so any that stays shuts the face, and limits the growth by assumption. A lack of deposition by the precursor alone, or a window's upper end, is therefore no sign that it's stable. In the other limit, if its carbon can also become graphite with no barrier, which may be too easy, the precursor alone first goes on depositing at 175 °C in rev-vdW-DF2. Only bare C atoms and chains become graphite, so any other fragments can jam the face, and delay that by over 100 K.", "rev-vdW-DF2": 448.0, "r²SCAN+rVV10": 473.0, "optB88-vdW": 448.0}, {"member": "Ir(acac)3", "note": "No temperature can be given in RPBE. The precursor's carbon has no sink in the model's main runs, so any that stays shuts the face, and limits the growth by assumption. A lack of deposition by the precursor alone, or a window's upper end, is therefore no sign that it's stable. In the other limit, if its carbon can also become graphite with no barrier, which may be too easy, the precursor alone first goes on depositing at 225 °C in rev-vdW-DF2. Only bare C atoms and chains become graphite, so any other fragments can jam the face, and delay that by over 100 K.", "rev-vdW-DF2": 498.0, "r²SCAN+rVV10": 548.0, "optB88-vdW": 498.0}, {"member": "Ir(cod)Cp", "note": "No temperature can be given in RPBE. With shared crowding, 698 K. The precursor's carbon has no sink in the model's main runs, so any that stays shuts the face, and limits the growth by assumption. A lack of deposition by the precursor alone, or a window's upper end, is therefore no sign that it's stable. In the other limit, if its carbon can also become graphite with no barrier, which may be too easy, the precursor alone first goes on depositing at 450 °C in rev-vdW-DF2. Only bare C atoms and chains become graphite, so any other fragments can jam the face, and delay that by over 100 K.", "rev-vdW-DF2": 723.0, "r²SCAN+rVV10": 773.0, "optB88-vdW": 748.0}, {"member": "Ir(hfac)(CO)2", "note": "No temperature can be given in rev-vdW-DF2, r²SCAN+rVV10, optB88-vdW and RPBE. The precursor's carbon has no sink in the model's main runs, so any that stays shuts the face, and limits the growth by assumption. A lack of deposition by the precursor alone, or a window's upper end, is therefore no sign that it's stable. In the other limit, if its carbon can also become graphite with no barrier, which may be too easy, the precursor alone still stops up to 650 °C in rev-vdW-DF2. Other residues, or fragments that don't reach bare C, can still shut the face, so that is no sign of stability either."}, {"member": "IrCl(CO)3", "note": "The precursor's carbon has no sink in the model's main runs, so any that stays shuts the face, and limits the growth by assumption. A lack of deposition by the precursor alone, or a window's upper end, is therefore no sign that it's stable. In the other limit, if its carbon can also become graphite with no barrier, which may be too easy, the precursor alone first goes on depositing at 200 °C in rev-vdW-DF2. Only bare C atoms and chains become graphite, so any other fragments can jam the face, and delay that by over 100 K. IrCl3 (which is assumed to be as volatile as IrI3) leaves as fast as its vapour pressure in the model allows at 525 to 600 °C in rev-vdW-DF2; 575 to 650 °C in r²SCAN+rVV10; 550 to 650 °C in optB88-vdW. That rate is an upper bound, and the pressure can be several powers of ten off, so any etching, onset or end of growth there is unsure.", "rev-vdW-DF2": 473.0, "optB88-vdW": 498.0, "RPBE": 498.0}, {"member": "IrCp(CO)2", "note": "As the precursor lands, a ligand already lets go of much of its hold on the metal, so its binding includes that, and its first barriers aren't those of the whole molecule. Whether a search finds such a form is partly chance, and can make similar precursors' binding differ by over 2 eV. The precursor's carbon has no sink in the model's main runs, so any that stays shuts the face, and limits the growth by assumption. A lack of deposition by the precursor alone, or a window's upper end, is therefore no sign that it's stable. In the other limit, if its carbon can also become graphite with no barrier, which may be too easy, the precursor alone first goes on depositing at 450 °C in rev-vdW-DF2. Only bare C atoms and chains become graphite, so any other fragments can jam the face, and delay that by over 100 K.", "rev-vdW-DF2": 723.0, "r²SCAN+rVV10": 748.0, "optB88-vdW": 723.0, "RPBE": 673.0}, {"member": "IrH(CO)4", "note": "With shared crowding, 373 K. The precursor's carbon has no sink in the model's main runs, so any that stays shuts the face, and limits the growth by assumption. A lack of deposition by the precursor alone, or a window's upper end, is therefore no sign that it's stable. In the other limit, if its carbon can also become graphite with no barrier, which may be too easy, the precursor alone first goes on depositing at 75 °C in rev-vdW-DF2. Only bare C atoms and chains become graphite, so any other fragments can jam the face, and delay that by over 100 K.", "rev-vdW-DF2": 348.0, "r²SCAN+rVV10": 373.0, "optB88-vdW": 348.0, "RPBE": 348.0}]}, {"quantity": "the width of the film's window of self-limited growth up to 400 °C, in K (25 for each temperature in it)", "methods_and_checks": ["Our own mean-field simulations of thermal ALD on one face of the film, every 25 °C from 50 to 650 °C, with rate constants from plane-wave DFT: rev-vdW-DF2's structures and vibrations, and each functional's single points. Doses are 10 Pa of the precursor for 2 s and 100 Pa of each co-reactant for 10 s. optB88-vdW is close kin to rev-vdW-DF2, and RPBE has no dispersion, which can give a molecule a false barrier to landing. The model has only the film's own surface and buries free carbon only where a quantity says so, so it can miss the decomposition that ends a real window. It assumes that by-products never return, so that an uphill cycle can run, that a dose of Si or B limits itself, and that just one layer of a compound film can react in a cycle, and mixes freely. It also assumes that H and a co-reactant's own species don't crowd the precursor's, though in DFT's layers they do. Many windows rest on that, so a note gives rev-vdW-DF2's value with shared crowding where it differs. Each cycle has its own list of steps, whose choice can change a carbon-bearing precursor's growth hundreds of times, and decide whether there is any. A full layer can jam, since a step's products need their whole size in it, which can give a false lack of growth. Growth can be very sensitive to those sizes: making one residue 7% smaller cut one cycle's a hundredfold, and giving fragments that differ only in H their own sizes, in place of one, moved some onsets by over 200 K, in several functionals alike. Growth counts as the film's where it's near its composition, the precursor doesn't go on depositing with its residues, and no one foreign solid stays favoured, with over one atom a nm² of its foreign elements on the face, through all the doses (in unlimited growth, the precursor's) of the last cycle, or of most of the last ones where they swing. One usually is after some dose, so a real film may be impure. Growth doesn't count as self-limited where a longer dose of the precursor, or of a co-reactant with Al or Zn, was found to raise the deposit steeply, to several layers. All four functionals put every checked deposition from a halide, a carbonyl or RuO4 too far uphill, by about half of its enthalpy's mean size, so a lack of growth, or etching, may be false even where they agree. This model missed our pass mark against published processes (70% of each outcome right, and temperatures within 50 K, better than guessing their median and 75% in order). So did an earlier version, whose cases guided its changes. It ran at its own doses, on flat faces, and is fitted to no case, but wasn't built blind to any. Growth counted, self-limited or not, at any temperature that the paper tried, unless one foreign solid stayed favoured. The figures are rev-vdW-DF2's. Its new cases are too few for a pass. Of 6 processes that grew the metal, it grew it in 3, but all of those are just old cases with one more dose. In 6 that grew an oxide or a nitride, it grew no metal, but nothing else either. For 7 precursors, its temperatures of decomposition were a mean 219 K from the published ones (42% of the absolute temperature; +162 K with its sign), or 120 K (23%; +40 K) if their carbon can become graphite, against 85 K for guessing their median. Many of the published ones are only upper bounds, and one is disputed. On the old cases, which are no test of the changes, it grew the metal in 19 of the 24 that did (RPBE in 4, and rev-vdW-DF2 in 2 if every adsorbate crowds every other), and wrongly in 3 of the 11 that didn't. It was off by 78 K (16%; +58 K) in 18 lowest reported temperatures of growth, against 47 K for guessing, and by 267 K (50%; +255 K) in 8 of decomposition, or 126 K (24%; +37 K) with graphite, against 86 K. Temperatures outside 50 to 650 °C count as those ends, and without graphite 9 of the 15 precursors didn't decompose below 650 °C. Most of the processes that grew the metal burn the ligands of Ru, Rh or Ir, and none confirms the model's growth from a chloride, or of a silicide or an aluminide. The model also missed our pass mark on published processes for Co, Cu, Ni, Pt, W and four nitrides, with no silicide or aluminide among them. They were listed beforehand, but the model was then changed after runs on closely related cycles, and a few weren't calculated. In rev-vdW-DF2 it grew the metal in 13 of 15 that did (7 if every adsorbate crowds every other, and 4 in RPBE), though two of those were only a Cu precursor's own decomposition. The count stayed at 13 until more of nitrogen's steps were added, which made it 14, but that came after these results had been seen, so the gain is no test. It grew the metal in just 2 of 12 more that had been set aside as poorer tests. It grew a conducting nitride in 2 of 10 that did, and only from 450 °C. Of 28 that gave an oxide, another nitride or nothing, it wrongly grew the conductor in 11 (4 with that crowding), and nothing in 14. With O₂ or O₃ as the only co-reactant, all 12 processes of Co, Cu, Ni and W really gave oxides, but it gave the metal in 7. It was off by a mean 122 K (23% of the absolute temperature; +89 K with its sign) in 11 lowest reported temperatures of growth, most of all on the nitrides, against 79 K for guessing their median. In 11 temperatures of decomposition, many only bounds and none on Cu or Ni, it was off by 264 K (51%; +264 K), or 135 K (26%; +84 K) with graphite, against 66 K. Those figures count as 650 °C the 2 that didn't grow below that, and the 7 that didn't decompose (1 with graphite)."], "members": [{"member": "Ir(C2H4)2(acac)", "note": "With shared crowding, 50 K. The precursor's carbon has no sink in the model's main runs, so any that stays shuts the face, and limits the growth by assumption. A lack of deposition by the precursor alone, or a window's upper end, is therefore no sign that it's stable. In the other limit, if its carbon can also become graphite with no barrier, which may be too easy, the precursor alone first goes on depositing at 150 °C in rev-vdW-DF2. Only bare C atoms and chains become graphite, so any other fragments can jam the face, and delay that by over 100 K.", "rev-vdW-DF2": 0.0, "r²SCAN+rVV10": 0.0, "optB88-vdW": 0.0, "RPBE": 0.0}, {"member": "Ir(C2H4)2Cp", "note": "The precursor's carbon has no sink in the model's main runs, so any that stays shuts the face, and limits the growth by assumption. A lack of deposition by the precursor alone, or a window's upper end, is therefore no sign that it's stable. In the other limit, if its carbon can also become graphite with no barrier, which may be too easy, the precursor alone first goes on depositing at 400 °C in rev-vdW-DF2. Only bare C atoms and chains become graphite, so any other fragments can jam the face, and delay that by over 100 K.", "rev-vdW-DF2": 0.0, "r²SCAN+rVV10": 0.0, "optB88-vdW": 0.0, "RPBE": 0.0}, {"member": "Ir(CH2CHCH2)(CO)3", "note": "The precursor's carbon has no sink in the model's main runs, so any that stays shuts the face, and limits the growth by assumption. A lack of deposition by the precursor alone, or a window's upper end, is therefore no sign that it's stable. In the other limit, if its carbon can also become graphite with no barrier, which may be too easy, the precursor alone first goes on depositing at 75 °C in rev-vdW-DF2. Only bare C atoms and chains become graphite, so any other fragments can jam the face, and delay that by over 100 K. Growth counts as self-limited at 250 °C in rev-vdW-DF2; 275 °C in r²SCAN+rVV10; 225 °C in optB88-vdW, though it's unlimited at a lower temperature. Only thresholds tell the two apart, so it may still rise in step with the dose. ", "rev-vdW-DF2": 0.0, "r²SCAN+rVV10": 0.0, "optB88-vdW": 0.0, "RPBE": 0.0}, {"member": "Ir(CH2CHCH2)3", "note": "With shared crowding, 75 K. As the precursor lands, a ligand already lets go of much of its hold on the metal, so its binding includes that, and its first barriers aren't those of the whole molecule. Whether a search finds such a form is partly chance, and can make similar precursors' binding differ by over 2 eV. The precursor's carbon has no sink in the model's main runs, so any that stays shuts the face, and limits the growth by assumption. A lack of deposition by the precursor alone, or a window's upper end, is therefore no sign that it's stable. In the other limit, if its carbon can also become graphite with no barrier, which may be too easy, the precursor alone first goes on depositing at 200 °C in rev-vdW-DF2. Only bare C atoms and chains become graphite, so any other fragments can jam the face, and delay that by over 100 K.", "rev-vdW-DF2": 0.0, "r²SCAN+rVV10": 0.0, "optB88-vdW": 0.0, "RPBE": 0.0}, {"member": "Ir(CH2CHCHCH2)Cp", "note": "The precursor's carbon has no sink in the model's main runs, so any that stays shuts the face, and limits the growth by assumption. A lack of deposition by the precursor alone, or a window's upper end, is therefore no sign that it's stable. In the other limit, if its carbon can also become graphite with no barrier, which may be too easy, the precursor alone first goes on depositing at 475 °C in rev-vdW-DF2. Only bare C atoms and chains become graphite, so any other fragments can jam the face, and delay that by over 100 K.", "rev-vdW-DF2": 0.0, "r²SCAN+rVV10": 0.0, "optB88-vdW": 0.0, "RPBE": 0.0}, {"member": "Ir(EtCp)(CO)2", "note": "At 475 °C in rev-vdW-DF2; 500 °C in r²SCAN+rVV10; 375 °C in optB88-vdW the deposit rises in step with the precursor's dose, though the precursor alone deposits almost nothing. That run has only the shared steps, and may crowd the precursor's own O, N or Si differently, so either result may be false. As the precursor lands, a ligand already lets go of much of its hold on the metal, so its binding includes that, and its first barriers aren't those of the whole molecule. Whether a search finds such a form is partly chance, and can make similar precursors' binding differ by over 2 eV. The precursor's carbon has no sink in the model's main runs, so any that stays shuts the face, and limits the growth by assumption. A lack of deposition by the precursor alone, or a window's upper end, is therefore no sign that it's stable. In the other limit, if its carbon can also become graphite with no barrier, which may be too easy, the precursor alone first goes on depositing at 225 °C in rev-vdW-DF2. Only bare C atoms and chains become graphite, so any other fragments can jam the face, and delay that by over 100 K. Growth counts as self-limited at 250 to 375 and 425 to 450 °C in rev-vdW-DF2, though it's unlimited at a lower temperature. Only thresholds tell the two apart, so it may still rise in step with the dose.", "rev-vdW-DF2": 0.0, "r²SCAN+rVV10": 0.0, "optB88-vdW": 0.0, "RPBE": 0.0}, {"member": "Ir(EtCp)(chd)", "note": "The precursor's carbon has no sink in the model's main runs, so any that stays shuts the face, and limits the growth by assumption. A lack of deposition by the precursor alone, or a window's upper end, is therefore no sign that it's stable. In the other limit, if its carbon can also become graphite with no barrier, which may be too easy, the precursor alone first goes on depositing at 350 °C in rev-vdW-DF2. Only bare C atoms and chains become graphite, so any other fragments can jam the face, and delay that by over 100 K.", "rev-vdW-DF2": 0.0, "r²SCAN+rVV10": 0.0, "optB88-vdW": 0.0, "RPBE": 0.0}, {"member": "Ir(EtCp)(cod)", "note": "The precursor's carbon has no sink in the model's main runs, so any that stays shuts the face, and limits the growth by assumption. A lack of deposition by the precursor alone, or a window's upper end, is therefore no sign that it's stable. In the other limit, if its carbon can also become graphite with no barrier, which may be too easy, the precursor alone first goes on depositing at 350 °C in rev-vdW-DF2. Only bare C atoms and chains become graphite, so any other fragments can jam the face, and delay that by over 100 K.", "rev-vdW-DF2": 0.0, "r²SCAN+rVV10": 0.0, "optB88-vdW": 0.0, "RPBE": 0.0}, {"member": "Ir(Me-amd)(CO)2", "note": "The precursor's carbon has no sink in the model's main runs, so any that stays shuts the face, and limits the growth by assumption. A lack of deposition by the precursor alone, or a window's upper end, is therefore no sign that it's stable. In the other limit, if its carbon can also become graphite with no barrier, which may be too easy, the precursor alone first goes on depositing at 175 °C in rev-vdW-DF2. Only bare C atoms and chains become graphite, so any other fragments can jam the face, and delay that by over 100 K. Growth counts as self-limited at 200 to 225 and 300 °C in rev-vdW-DF2; 225 to 325 °C in r²SCAN+rVV10, though it's unlimited at a lower temperature. Only thresholds tell the two apart, so it may still rise in step with the dose.", "rev-vdW-DF2": 0.0, "r²SCAN+rVV10": 0.0, "optB88-vdW": 0.0, "RPBE": 0.0}, {"member": "Ir(MeCp)(chd)", "note": "The precursor's carbon has no sink in the model's main runs, so any that stays shuts the face, and limits the growth by assumption. A lack of deposition by the precursor alone, or a window's upper end, is therefore no sign that it's stable. In the other limit, if its carbon can also become graphite with no barrier, which may be too easy, the precursor alone first goes on depositing at 425 °C in rev-vdW-DF2. Only bare C atoms and chains become graphite, so any other fragments can jam the face, and delay that by over 100 K.", "rev-vdW-DF2": 0.0, "r²SCAN+rVV10": 0.0, "optB88-vdW": 0.0, "RPBE": 0.0}, {"member": "Ir(MeCp)(cod)", "note": "The precursor's carbon has no sink in the model's main runs, so any that stays shuts the face, and limits the growth by assumption. A lack of deposition by the precursor alone, or a window's upper end, is therefore no sign that it's stable. In the other limit, if its carbon can also become graphite with no barrier, which may be too easy, the precursor alone first goes on depositing at 400 °C in rev-vdW-DF2. Only bare C atoms and chains become graphite, so any other fragments can jam the face, and delay that by over 100 K. ", "rev-vdW-DF2": 0.0, "r²SCAN+rVV10": 0.0, "optB88-vdW": 0.0, "RPBE": 0.0}, {"member": "Ir(acac)(CO)2", "note": "The precursor's carbon has no sink in the model's main runs, so any that stays shuts the face, and limits the growth by assumption. A lack of deposition by the precursor alone, or a window's upper end, is therefore no sign that it's stable. In the other limit, if its carbon can also become graphite with no barrier, which may be too easy, the precursor alone first goes on depositing at 175 °C in rev-vdW-DF2. Only bare C atoms and chains become graphite, so any other fragments can jam the face, and delay that by over 100 K.", "rev-vdW-DF2": 0.0, "r²SCAN+rVV10": 0.0, "optB88-vdW": 0.0, "RPBE": 75.0}, {"member": "Ir(acac)3", "note": "The precursor's carbon has no sink in the model's main runs, so any that stays shuts the face, and limits the growth by assumption. A lack of deposition by the precursor alone, or a window's upper end, is therefore no sign that it's stable. In the other limit, if its carbon can also become graphite with no barrier, which may be too easy, the precursor alone first goes on depositing at 225 °C in rev-vdW-DF2. Only bare C atoms and chains become graphite, so any other fragments can jam the face, and delay that by over 100 K.", "rev-vdW-DF2": 0.0, "r²SCAN+rVV10": 0.0, "optB88-vdW": 0.0, "RPBE": 0.0}, {"member": "Ir(cod)Cp", "note": "The precursor's carbon has no sink in the model's main runs, so any that stays shuts the face, and limits the growth by assumption. A lack of deposition by the precursor alone, or a window's upper end, is therefore no sign that it's stable. In the other limit, if its carbon can also become graphite with no barrier, which may be too easy, the precursor alone first goes on depositing at 450 °C in rev-vdW-DF2. Only bare C atoms and chains become graphite, so any other fragments can jam the face, and delay that by over 100 K.", "rev-vdW-DF2": 0.0, "r²SCAN+rVV10": 0.0, "optB88-vdW": 0.0, "RPBE": 0.0}, {"member": "Ir(hfac)(CO)2", "note": "The precursor's carbon has no sink in the model's main runs, so any that stays shuts the face, and limits the growth by assumption. A lack of deposition by the precursor alone, or a window's upper end, is therefore no sign that it's stable. In the other limit, if its carbon can also become graphite with no barrier, which may be too easy, the precursor alone still stops up to 650 °C in rev-vdW-DF2. Other residues, or fragments that don't reach bare C, can still shut the face, so that is no sign of stability either. ", "rev-vdW-DF2": 0.0, "r²SCAN+rVV10": 0.0, "optB88-vdW": 0.0, "RPBE": 0.0}, {"member": "IrCl(CO)3", "note": "With shared crowding, 25 K. The precursor's carbon has no sink in the model's main runs, so any that stays shuts the face, and limits the growth by assumption. A lack of deposition by the precursor alone, or a window's upper end, is therefore no sign that it's stable. In the other limit, if its carbon can also become graphite with no barrier, which may be too easy, the precursor alone first goes on depositing at 200 °C in rev-vdW-DF2. Only bare C atoms and chains become graphite, so any other fragments can jam the face, and delay that by over 100 K. IrCl3 (which is assumed to be as volatile as IrI3) leaves as fast as its vapour pressure in the model allows at 525 to 625 °C in rev-vdW-DF2; 575 to 650 °C in r²SCAN+rVV10; 550 to 650 °C in optB88-vdW. That rate is an upper bound, and the pressure can be several powers of ten off, so any etching, onset or end of growth there is unsure. Growth counts as self-limited at 275 °C in r²SCAN+rVV10, though it's unlimited at a lower temperature. Only thresholds tell the two apart, so it may still rise in step with the dose. At 250 °C in r²SCAN+rVV10 the face grows under a layer of IrCl3*, whose volatility is assumed and whose size is rough, so that growth may be false.", "rev-vdW-DF2": 0.0, "r²SCAN+rVV10": 0.0, "optB88-vdW": 0.0, "RPBE": 0.0}, {"member": "IrCl3", "note": "In rev-vdW-DF2, if it is as volatile as IrI3, IrCl3's dose is over 10,000 times its vapour pressure at 50 to 600 °C, so it would probably just condense there. The model doesn't let it, so any growth there may be false. Whether the film grows up to 400 °C in rev-vdW-DF2 is reversed if a metal atom can join or leave the film with one halogen, as at a kink.", "rev-vdW-DF2": 0.0, "r²SCAN+rVV10": 0.0, "optB88-vdW": 0.0, "RPBE": 0.0}, {"member": "IrCp(CO)2", "note": "As the precursor lands, a ligand already lets go of much of its hold on the metal, so its binding includes that, and its first barriers aren't those of the whole molecule. Whether a search finds such a form is partly chance, and can make similar precursors' binding differ by over 2 eV. The precursor's carbon has no sink in the model's main runs, so any that stays shuts the face, and limits the growth by assumption. A lack of deposition by the precursor alone, or a window's upper end, is therefore no sign that it's stable. In the other limit, if its carbon can also become graphite with no barrier, which may be too easy, the precursor alone first goes on depositing at 450 °C in rev-vdW-DF2. Only bare C atoms and chains become graphite, so any other fragments can jam the face, and delay that by over 100 K. ", "rev-vdW-DF2": 0.0, "r²SCAN+rVV10": 0.0, "optB88-vdW": 0.0, "RPBE": 25.0}, {"member": "IrF6", "note": "Up to 400 °C the film is etched as IrF4 in only some functionals (325 to 400 °C in RPBE), so that may be their error.", "rev-vdW-DF2": 0.0, "r²SCAN+rVV10": 0.0, "optB88-vdW": 0.0, "RPBE": 0.0}, {"member": "IrH(CO)4", "note": "The precursor's carbon has no sink in the model's main runs, so any that stays shuts the face, and limits the growth by assumption. A lack of deposition by the precursor alone, or a window's upper end, is therefore no sign that it's stable. In the other limit, if its carbon can also become graphite with no barrier, which may be too easy, the precursor alone first goes on depositing at 75 °C in rev-vdW-DF2. Only bare C atoms and chains become graphite, so any other fragments can jam the face, and delay that by over 100 K.", "rev-vdW-DF2": 0.0, "r²SCAN+rVV10": 0.0, "optB88-vdW": 0.0, "RPBE": 0.0}, {"member": "IrH(PF3)4", "rev-vdW-DF2": 0.0, "r²SCAN+rVV10": 0.0, "optB88-vdW": 0.0, "RPBE": 0.0}], "agreement": {"margin": 25.0, "all methods but RPBE": {"on_each_member's_sign": {"agree": 0, "disagree": 0, "too_close_to_tell": 21}, "on_each_pair's_order": {"agree": 0, "disagree": 0, "too_close_to_tell": 210}}, "all methods": {"on_each_member's_sign": {"agree": 0, "disagree": 0, "too_close_to_tell": 21}, "on_each_pair's_order": {"agree": 0, "disagree": 0, "too_close_to_tell": 210}}, "r²SCAN+rVV10 against rev-vdW-DF2": {"on_each_member's_sign": {"agree": 0, "disagree": 0, "too_close_to_tell": 21}, "on_each_pair's_order": {"agree": 0, "disagree": 0, "too_close_to_tell": 210}, "mean_difference": 0.0, "mean_absolute_difference_as_percent_of_the_mean_size": null, "mean_absolute_difference_in_changes_between_members_as_percent_of_their_mean_size": null}, "optB88-vdW against rev-vdW-DF2": {"on_each_member's_sign": {"agree": 0, "disagree": 0, "too_close_to_tell": 21}, "on_each_pair's_order": {"agree": 0, "disagree": 0, "too_close_to_tell": 210}, "mean_difference": 0.0, "mean_absolute_difference_as_percent_of_the_mean_size": null, "mean_absolute_difference_in_changes_between_members_as_percent_of_their_mean_size": null}, "RPBE against rev-vdW-DF2": {"on_each_member's_sign": {"agree": 0, "disagree": 0, "too_close_to_tell": 21}, "on_each_pair's_order": {"agree": 0, "disagree": 0, "too_close_to_tell": 210}, "mean_difference": 4.76, "mean_absolute_difference_as_percent_of_the_mean_size": null, "mean_absolute_difference_in_changes_between_members_as_percent_of_their_mean_size": null}}}]}